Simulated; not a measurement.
{"property": "nucleation of a metal on a surface: a small cluster, flat against heaped", "metal": "Al", "atoms": 2, "substrate": "Ru(0001), with a quarter layer of O in hcp hollows (2×2)", "series": ["Al clusters on Ru(0001), with a quarter layer of O in hcp hollows (2×2), by the number of atoms", "Clusters of 2 atoms on Ru(0001), with a quarter layer of O in hcp hollows (2×2), by the metal", "Clusters of 2 Al atoms, by the substrate"], "slab": "The slab was cut from the bulk crystal, with 4 atomic layers. The lowest 2 are held at the bulk's places. Its cell has 68 atoms.", "method": "Plane-wave PAW DFT, with a dipole correction, a 3×3 k-mesh and 0.15 eV of Gaussian smearing, from which the energies are extrapolated to none. r²SCAN+rVV10 (cutoff 570 eV) chose the structures. RPBE (510 eV) and PBEsol (510 eV) relaxed those again wherever they give a value, with no wider search. All are on r²SCAN+rVV10's lattice. In the DFT code each final energy had a search for lower electronic states with collinear spins, which doesn't try every magnetic order. There is no spin–orbit, zero-point or thermal term, and no vibrations were calculated. The free atom is in each method's lowest state, which needn't be the real atom's.", "search": "The learned potentials PET-MAD-S v1.6.0 and PET-OMat-S v1.0.0 (with D3) and a third one relaxed 350 random, grown and altered starts, and any that split or came within 4.3 Å of its periodic image was dropped. r²SCAN+rVV10 at 450 eV on a 2×2 k-mesh shifted off Γ began to relax 14 of their low structures, and went on with 7, of which 3 had the full settings. A potential also chose some of the relaxations' steps, but every structure here ends on DFT's own forces (at most 0.06 eV/Å, or 0.08 in the other relaxed methods).", "definitions": "A cluster is heaped if an atom sits on top of others, or stands over 1.2 Å above one and clearly further from the slab, so an upright one counts. Any other is called flat, and can be tilted, puckered or even three-dimensional. Either may be a saddle. One under which a bond of the slab has parted counts apart, as reacted. Reactions, alloying and defects weren't searched for. But for their difference, the energies are of the lower of flat and heaped, and a positive binding is a gain.", "known_errors": "This method missed our own marks against measurements. In r²SCAN+rVV10, dimers' binding on metals had a median error of 47% (0.09 eV; always guessing the measured median gives 34%), too strong in 6 of 14, with the right sign in 10 of 11 changes over 0.1 eV. Lone atoms' binding, nearly all on metals, had a median error of 26% (0.53 eV; always guessing the measured median gives 15%), too strong in 21 of 26, with the right sign in 48 of 62 changes over 0.1 eV. Whether the flat cluster of six is the lower gave the observed wetting in 50 of 59 pairs, and wrongly said 'wets' in 9 and 'does not wet' in 0, while guessing that metals alone are wetted gets 50. No nitride, silica or passivated face was among these. A search of twice the effort from another seed, on 25 random pairs of this sort, ended over 0.1 eV lower for 8 of 129 structures and as much higher for 1 (by at most 1.2 eV, or 11% of that one's binding against free atoms). It found 6 forms that the first hadn't, and missed 3. With a denser mesh (and a metal one layer thicker) or a wider sheet, the binding per atom of 12 clusters of four against free atoms moved by at most 0.09 eV (2%). Heaped less flat moved by at most 0.11 eV (10% of its mean size), but for one case whose new search missed the lowest heap, by 2.0 eV.", "doubts": ["Some of these results are doubtful; see the notes after them."], "energies_eV": {"binding per atom, against lone adatoms": {"r²SCAN+rVV10": -0.01, "RPBE": 0.0, "PBEsol": 0.03}, "binding of the last atom, against a lone adatom": {"r²SCAN+rVV10": -0.01, "RPBE": -0.01, "PBEsol": 0.07}, "energy per atom over the bulk metal": {"r²SCAN+rVV10": -0.36, "RPBE": -0.18, "PBEsol": -0.33}, "binding per atom, against free atoms": {"r²SCAN+rVV10": 4.1, "RPBE": 3.34, "PBEsol": 4.14}}, "agreement_on_the_sign": {"binding per atom, against lone adatoms": "too close to tell, as a value is within 0.04 eV of zero"}, "forms_not_found": {"heaped": "Of the heaped structures that r²SCAN+rVV10 followed, 2 became flat."}, "reacted_over_the_lowest_intact_in_r²SCAN+rVV10_eV": -2.01, "structures_in_r²SCAN+rVV10": {"surface_cell_ang": [[10.79, 0.0], [-5.39, 9.34]], "flat": {"shape": "a line", "raised_atoms": 0, "distances_between_neighbours_ang": [2.61], "each_atom's_nearest_in_the_slab_ang": ["Ru 2.49, Ru 2.53, Ru 2.57", "O 1.83"], "heights_over_the_clean_slab's_highest_atom_but_H_ang": [0.91, 0.93], "largest_move_of_a_slab_atom_but_H_ang": 0.29, "bader_charge_e": 2.24, "atoms'_Hirshfeld_moments_muB": [0.0, 0.0], "moment_of_the_cell_muB": 0.0, "work_function_eV": 4.75, "binding_within_the_cluster_lifted_off_and_frozen_eV": 1.64, "binding_of_that_frozen_cluster_to_the_slab_eV": 6.56, "distance_to_its_periodic_image_ang": 8.2, "atoms_from_its_middle_ang": ["Al 1.30 0.07 -0.01", "Al -1.30 -0.07 0.01"], "nearest_slab_atoms_ang": ["O -1.55 1.62 -0.66", "Ru 2.60 0.82 -2.00", "Ru 1.29 -1.47 -2.02", "Ru -1.43 -1.48 -2.11", "Ru -0.03 0.84 -2.07", "Ru -2.86 0.80 -2.07", "O 4.07 1.66 -0.90", "O 1.29 -3.15 -0.89"]}, "reacted": {"shape": "a line", "distances_between_neighbours_ang": [2.56], "each_atom's_nearest_in_the_slab_ang": ["O 1.72, O 1.78", "O 1.74"], "heights_over_the_clean_slab's_highest_atom_but_H_ang": [0.88, 0.83], "slab_bonds_parted": {"O–Ru": 3}, "largest_move_of_a_slab_atom_but_H_ang": 3.37, "bader_charge_e": 4.13, "atoms'_Hirshfeld_moments_muB": [0.0, 0.0], "moment_of_the_cell_muB": 0.0, "work_function_eV": 5.0, "distance_to_its_periodic_image_ang": 8.2, "atoms_from_its_middle_ang": ["Al -0.65 1.10 0.02", "Al 0.65 -1.10 -0.02"], "nearest_slab_atoms_ang": ["O 0.07 0.03 1.16", "O -0.60 2.82 -0.48", "Ru 0.71 -2.60 -1.99", "Ru -0.60 -0.20 -2.10", "Ru -2.04 2.11 -1.97", "Ru 2.13 -0.20 -2.03", "Ru 0.77 2.14 -2.03"]}}, "lone_adatom": {"binding_against_the_free_atom_eV": {"r²SCAN+rVV10": 4.1, "RPBE": 3.34, "PBEsol": 4.1}, "in_r²SCAN+rVV10": {"each_atom's_nearest_in_the_slab_ang": ["O 1.81"], "heights_over_the_clean_slab's_highest_atom_but_H_ang": [0.88], "largest_move_of_a_slab_atom_but_H_ang": 0.29, "bader_charge_e": 1.29, "atoms'_Hirshfeld_moments_muB": [0.0], "moment_of_the_cell_muB": 0.0, "work_function_eV": 4.84}}, "free_atom's_unpaired_electrons": {"r²SCAN+rVV10": 1.0, "RPBE": 1.0, "PBEsol": 1.0}, "bulk_metal_cohesive_energy_eV": {"r²SCAN+rVV10": 3.74, "RPBE": 3.16, "PBEsol": 3.81}, "clean_slab_in_r²SCAN+rVV10": {"work_function_eV": 5.3}, "notes_on_the_results": {"doubts": ["With 2 Al a reacted structure lies lower in r²SCAN+rVV10, so the intact ones that the energies use are only metastable.", "The clean slab is magnetic in r²SCAN+rVV10, which may be an artefact, and the energies there include whatever of that magnetism the metal quenches."]}, "run_times": ["relaxations with a learned potential, and not DFT, 5 runs (69 to 70 atoms): 1 to 16 s each on one shared H100.", "search for a cluster's structures on the learned potential PET-MAD-S v1.6.0, 2 runs (69 to 70 atoms): 163 to 364 s each on 8 vCPUs (AMD EPYC, Intel Xeon).", "search for a cluster's structures on the learned potential PET-OMat-S v1.0.0, 2 runs (69 to 70 atoms): 110 to 255 s each on 8 vCPUs (AMD EPYC, Intel Xeon).", "r²SCAN+rVV10 points of a first look at a cluster, in the DFT code, 12 runs (69 to 70 atoms): 61 to 868 s each on 8 vCPUs (AMD EPYC, AMD EPYC 9755, Intel Xeon).", "r²SCAN+rVV10 points of a first look at a cluster (first steps chosen on PET-MAD-S v1.6.0, corrected to them), in the DFT code, 4 runs (69 to 70 atoms): 82 to 698 s each on 8 vCPUs (AMD EPYC, AMD EPYC 9755, Intel Xeon).", "r²SCAN+rVV10 points of a first look at a cluster (first steps chosen on PET-OMat-S v1.0.0, corrected to them), in the DFT code, 12 runs (69 to 70 atoms): 70 to 960 s each on 8 vCPUs (AMD EPYC, Intel Xeon).", "r²SCAN+rVV10 points that relax a cluster (first steps chosen on PET-MAD-S v1.6.0, corrected to them), in the DFT code (70 atoms): 227 s on 8 vCPUs (Intel Xeon).", "r²SCAN+rVV10 points that relax a cluster (first steps chosen on PET-OMat-S v1.0.0, corrected to them), in the DFT code, 4 runs (70 atoms): 95 to 442 s each on 8 vCPUs (AMD EPYC, Intel Xeon).", "r²SCAN+rVV10 points that relax a cluster, with the search for lower states (first steps chosen on PET-OMat-S v1.0.0, corrected to them), in the DFT code, 4 runs (69 to 70 atoms): 1,655 to 7,811 s each on 16 vCPUs (AMD EPYC, AMD EPYC 9755, Intel Xeon).", "r²SCAN+rVV10 points that relax a cluster, with the search for lower states (first steps chosen on PET-MAD-S v1.6.0, corrected to them), in the DFT code (70 atoms): 7,251 s on 16 vCPUs (AMD EPYC).", "RPBE points that relax a cluster, with the search for lower states (first steps chosen on PET-OMat-S v1.0.0, corrected to them), in the DFT code, 3 runs (69 to 70 atoms): 306 to 753 s each on 16 vCPUs (AMD EPYC, Intel Xeon).", "PBEsol points that relax a cluster, with the search for lower states (first steps chosen on PET-OMat-S v1.0.0, corrected to them), in the DFT code, 3 runs (69 to 70 atoms): 283 to 514 s each on 16 vCPUs (AMD EPYC, Intel Xeon).", "r²SCAN+rVV10 single points of a cluster lifted off its slab, with the search for lower states, in the DFT code (2 atoms): 315 s on 8 vCPUs (AMD EPYC 9755).", "r²SCAN+rVV10 relaxation of a clean slab (68 atoms): 922 s on 16 vCPUs (AMD EPYC).", "test of whether clusters break a slab's bonds, on the learned potential PET-MAD-S v1.6.0 (72 atoms): 215 s on 4 vCPUs (AMD EPYC).", "test of whether clusters break a slab's bonds, on the learned potential PET-OMat-S v1.0.0 (72 atoms): 107 s on 4 vCPUs (AMD EPYC).", "drawing of a cluster's random starts, 14 runs (69 to 74 atoms): 1 to 3 s each on 4 vCPUs (AMD EPYC, Intel Xeon).", "RPBE relaxation of a clean slab, 2 runs (68 atoms): 31 to 399 s each on 16 vCPUs (AMD EPYC).", "PBEsol relaxation of a clean slab, 2 runs (68 atoms): 29 to 449 s each on 16 vCPUs (AMD EPYC).", "r²SCAN+rVV10 single point of a clean slab, with the search for lower states, in the DFT code (68 atoms): 1,071 s on 16 vCPUs (AMD EPYC).", "r²SCAN+rVV10 states of a free atom in the DFT code (1 atoms): 332 s on 8 vCPUs (AMD EPYC).", "r²SCAN+rVV10 relaxation of a bulk metal in the DFT code (1 atoms): 8 s on 8 vCPUs (AMD EPYC).", "RPBE single point of a clean slab, with the search for lower states, in the DFT code (68 atoms): 249 s on 16 vCPUs (AMD EPYC).", "RPBE states of a free atom in the DFT code (1 atoms): 42 s on 8 vCPUs (AMD EPYC).", "RPBE relaxation of a bulk metal in the DFT code (1 atoms): 9 s on 8 vCPUs (AMD EPYC).", "PBEsol single point of a clean slab, with the search for lower states, in the DFT code (68 atoms): 247 s on 16 vCPUs (AMD EPYC).", "PBEsol states of a free atom in the DFT code (1 atoms): 78 s on 8 vCPUs (AMD EPYC).", "PBEsol relaxation of a bulk metal in the DFT code (1 atoms): 6 s on 8 vCPUs (AMD EPYC)."]}